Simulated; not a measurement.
{"formula": "Sc5Mn2Al4", "space_group": "Pbam", "property": "magnetic ground state among collinear orders", "method": {"name": "r²SCAN", "program": "dft", "known_error": "On metals of V to Ni other than oxides and halides in our tests, it told rightly whether a magnet has a net moment or is an antiferromagnet in 82 of 96, made strong magnets' net moments 14% too large on average, and gave moments to 13 of 22 that have no magnetic order. Its competing phases and elements may have used any of our builds. Put on one zero, their energies agreed within 0.13 meV per atom in nine of ten, but about one magnetic run in fifty ended in another state."}, "notes": ["The moments are spins alone, and a site's is that within a sphere whose radius is about 0.4 of its atom's shortest bond.", "A label such as Sc1 counts that element's sites, in the structure's order.", "Moments that are too large can reverse the polarisation's sign, as they do in iron.", "In our tests r²SCAN made most magnetic metals' net moments too large, a few by over half. A weak moment can be several times too large, and even a large one may not be real."], "caution": "Some of these results are doubtful; see the notes after them.", "values": {"magnetic_order": "ferromagnetic", "kind_of_order_is_decided_in_this_method": true, "net_moment_μB_per_formula_unit": 6.0, "magnetisation_T": 0.34, "site_moments_μB": {"Sc1": 0.2, "Sc2": -0.16, "Sc3": -0.24, "Mn": 3.48}, "spin_polarisation_at_fermi_level_percent": -18, "list_of_orders": [{"order": "parallel spins", "energy_meV_per_magnetic_atom": 0}, {"order": "spins opposed in none of the Mn–Mn pairs at 3.23 Å, none at 4.20 Å and all at 6.74 Å", "energy_meV_per_magnetic_atom": 7.4}, {"order": "spins opposed in none of the Mn–Mn pairs at 3.23 Å, half at 4.20 Å and all at 6.74 Å", "energy_meV_per_magnetic_atom": 60}, {"order": "spins opposed in none of the Mn–Mn pairs at 3.23 Å, half at 4.20 Å and none at 6.74 Å", "energy_meV_per_magnetic_atom": 77}, {"order": "spins opposed in all of the Mn–Mn pairs at 3.23 Å, none at 4.20 Å and none at 6.74 Å", "energy_meV_per_magnetic_atom": 95}]}, "structure": {"cell": {"a": 7.459, "b": 17.306, "c": 3.225}, "sites": [["Sc", "2a", 0, 0, 0], ["Sc", "4g", 0.1255, 0.426, 0], ["Sc", "4g", 0.2677, 0.7126, 0], ["Mn", "4h", 0.0315, 0.3058, 0.5], ["Al", "4h", 0.0898, 0.8458, 0.5], ["Al", "4h", 0.2071, 0.5719, 0.5]], "relaxed_in": "r²SCAN", "starting_structure": "a guess, made by putting other elements into a known structure and scaling its cell"}, "ground_state": {"method": "r²SCAN", "program": "dft", "energy_above_hull_meV_per_atom": 80}, "notes_on_the_results": {"notes": ["By their coarse meshes of k-points, the list's energies can be several meV off.", "The polarisation is averaged over about 0.1 eV, and is negative since it favours the minority spin.", "This is the lowest state found from 14 collinear starts. The list's distances and energies, per Mn, are from rougher runs with fewer k-points, on the structure relaxed from parallel spins. With the full k-points, and relaxed only where that promised a gain, the best other state lies 8.6 meV per Mn higher. The list leaves out further states, from +81 up."]}}